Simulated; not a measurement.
{"film": "amorphous In–Zn oxide (In:Zn = 2:1)", "defect": "an added O₂ molecule", "series": "O₂ molecules in amorphous In–Zn oxide (In:Zn = 2:1), from site to site", "method": "Plane-wave PAW DFT in our DFT code, at the one k-point (¼, ¼, ¼) and at the film's own fixed lattice. r²SCAN found the structures, with the middle of a smooth cutoff at 330 eV in the searches and then at 540 eV. HSE06, DD-PBE0 and HISS are single points at those structures, at 510 eV. DD-PBE0 has 1/ε∞ = 0.246 of exact exchange, by the film's calculated ε∞, and HISS is a double range-separated hybrid. An even number of electrons was relaxed without spin, and then tested for a lower magnetic state in r²SCAN, but not in the hybrids. \"HSE06, relaxed\" is no single point, but has each structure converged again in HSE06. At each charge DFT relaxed starting structures about the site. Where a first round of those gave a form of the wanted sort, with an even number of electrons, a learned potential proposed more. The lowest form of that sort was taken, which needn't be the lowest in the cell. Where hops were searched, it then settled, step by step, into any lower minimum that it reaches with its charge kept, either over less than 0.2 eV or, if that minimum is no hop away, by a way no higher than its lowest hop. The film wasn't annealed about it. The two added O stay bonded: as a molecule at 0, a superoxide at −1 and a peroxide at −2. Unlike other even forms, the molecule was relaxed with spin, as a triplet, and has to keep at least 1.4 of its spin of 2 on its own atoms. Two separate added O may lie lower, and so may the charge −4, as two oxide ions. The first starts lay within about 3.5 Å of the chosen O, and were followed wherever they relaxed to. No dispersion correction was added, which would lower a molecule's energy in the film. Its turning and rattling are treated as harmonic vibrations, which is crude in a wide void. A hop moves the defect by over 1.5 Å, or changes which anions are bonded to each other. It keeps its charge all the way, and in r²SCAN has a barrier back of at least 0.15 eV. Ways on which the charge leaves for a band weren't aimed at, and don't count. A hop may only cross the void that it's in, and leaving that can take several times as much, so the lowest doesn't show how mobile it is. It starts beside its cell's widest void, so the barriers to leaving that are probably higher than those between narrower places. Only the triplet's moves to other voids were aimed at, and at most sites only to those in which the molecule has at least 1.6 of its spin. That shuts out narrow voids, and any where it shares its spin with the film's O. A way counts if it keeps 1.4 at every minimum, though it may have less at a saddle. Splitting, or bonding to the film's O as a singlet, may be easier. A hop's barrier is r²SCAN's highest saddle over the start, with no zero-point energy or correction for images. Where it has several, those within 0.1 eV of that one were tested too, and some lower ones, as where its prefactor is large. Its rate adds the waiting time over any of them that lengthens the wait by a quarter or more in some method. An untested one may still be the slowest. A rate is along that one way, and counts no time in any minimum but the start. A hop's end may fall further. A single hop may be undone, so these aren't the activation energies of diffusion. Climbing-image nudged elastic bands (NEBs) ran towards the likeliest neighbouring minima. A saddle was sought at each hump, and any that converged was relaxed down both sides, until saddles, or NEBs with no hump, joined the two ends, or a few rounds had run. The lowest hops found are given, with each sort of end in turn. Rates are from harmonic transition-state theory with quantum modes and no thermal expansion, times Skodje and Truhlar's tunnelling factor for a parabolic barrier. A prefactor is one saddle's rate divided by exp(−barrier/kT), so it includes the zero-point energy, which the barrier leaves out. Every method's rate has r²SCAN's prefactor, in which any other mode within 15 cm⁻¹ of zero counts as 15. The modes are the whole cell's, at the lower cutoff. Structures and charges are r²SCAN's. A way that was still unjoined after a few rounds of NEBs was dropped, unless those put it under every joined hop, in which case more were run. In, Ga and Zn count as bonded to O, F or N within 2.65, 2.35 and 2.5 Å, and to Cl within 0.35 more. Two anions are bonded within 2.1 Å, or 2.3 with Cl. A metal's count of O leaves out an added O₂. Its bond to O is broken or made if it passes that length by 0.15 Å on both sides.", "film's_making": "The film is modelled by 8 cubic, periodic and stoichiometric cells of 168 atoms, with no surface and no hydrogen of their own. A learned potential cooled each from a melt, at 30 K/ps from 1,900 to 700 K, at no pressure. Most compositions were cooled more slowly, but those like this one then tend to crystallise. r²SCAN relaxed the cells to zero pressure, though a cube keeps a shear stress of about 1 GPa, and aged them: it put a vacancy (neutral, and +2) or a proton at each O, or a hydride beside each metal atom, relaxed, undid that and relaxed again, and kept any form that was over 0.04 eV lower with no O–O or metal–metal bond. A wider search can still find lower ones. A sputtered or ALD film isn't made so, and its structure may differ.", "known_errors": "At 14 sites of seven such defects in two compositions, r²SCAN's search was repeated with about twice the starts and paths. Two, of F and Cl in an O's place, found lower starts and hadn't ended. Of the others' 14 lowest barriers, eight stayed within 0.05 eV, and six fell, by 3 to 23%, so a lower hop is often missed. Converged again in cells four times as large, in r²SCAN at the lower cutoff, 13 barriers moved by 0.06 eV (root mean square; 4% of their mean), and one of them by about 20%. Another, which moves 26 atoms, didn't converge there. At the same structures, 94 r²SCAN barriers, none of them O₂'s, differed in VASP by 0.05 eV (root mean square; 4% of their mean), and the oxide ion's by 9%. Against the RPA at the same structures, 131 barriers of F, Cl, N₂ and the oxide ion differed by 8% in r²SCAN, 4% in HSE06, 5% in DD-PBE0 and 14% in HISS (root mean squares, over their mean of 1.3 eV). These defects' prefactors weren't tested, and nor was the harmonic approximation.", "lab_check": "We know of no measured barrier or rate that is surely this defect's, so these values are unchecked.", "cell": {"atoms": "In48 Zn24 O96", "side_Å": 13.08, "film's_density_g/cm³": 6.48}, "site": "cell 8, site 117, an O that was chosen beside its cell's widest void", "charges": [{"charge": "0", "start": {"it_is": "a triplet O₂ molecule", "bonds": ["O–O at 1.204 Å"], "its_anions": [{"atom": "O", "its_metals_(and_how_many_O_each_has)": "none", "Bader_charge_e": -0.08, "spin": 0.9}, {"atom": "O", "its_metals_(and_how_many_O_each_has)": "none", "Bader_charge_e": -0.07, "spin": 0.88}]}, "other_charges'_lowest_forms,_with_electrons_at_the_conduction_edge": {"−1": {"away_Å": 6.8, "over_this_start,_with_that_move_but_no_barrier_eV": {"r²SCAN": -0.5, "HSE06": -0.8, "DD-PBE0": -1.09, "HISS": -1.4, "HSE06, relaxed": -0.83}}, "−2": {"away_Å": 6.9, "over_this_start,_with_that_move_but_no_barrier_eV": {"r²SCAN": -0.62, "HSE06": -1.0, "DD-PBE0": -1.58, "HISS": -2.0, "HSE06, relaxed": -1.06}}}, "search": "12 relaxations at neighbouring places, 8 NEBs and 10 saddles, some of which may be the same", "hops": [{"hop": "O₂ moves to another place", "its_move_Å": 3.99, "saddles_on_the_way": 1, "film's_change": {"furthest_move": "O by 4.63 Å", "move_over_0.5_Å": "2 O"}, "saddle": {"its_unstable_mode_moves_most": "O", "bonds": ["O–O at 1.211 Å"], "its_anions": [{"atom": "O", "its_metals_(and_how_many_O_each_has)": "none", "Bader_charge_e": -0.02, "spin": 0.97}, {"atom": "O", "its_metals_(and_how_many_O_each_has)": "none", "Bader_charge_e": -0.1, "spin": 0.87}], "atoms_within_3.5_Å_of_the_moving_O_xyz": "O 0.00 0.00 0.00; O 0.07 1.20 -0.18; O 1.94 0.35 -1.53; O 1.61 0.91 1.70; O -2.30 1.00 0.50; O -1.53 -1.86 -0.95; In -2.16 -0.04 -1.62; In -1.62 0.60 2.43; In 3.03 0.44 0.33; Zn 1.58 -0.55 3.00; O -1.85 1.89 -2.24", "imaginary_wavenumber_cm⁻¹": 123}, "end": {"it_is": "a triplet O₂ molecule", "bonds": ["O–O at 1.227 Å"], "its_anions": [{"atom": "O", "its_metals_(and_how_many_O_each_has)": "In at 2.46 Å (5 O), In at 2.61 Å (5 O)", "Bader_charge_e": -0.22, "spin": 0.71}, {"atom": "O", "its_metals_(and_how_many_O_each_has)": "none", "Bader_charge_e": 0.01, "spin": 0.98}]}, "end_over_the_start_eV": {"r²SCAN": 0.36, "HSE06": 0.38, "DD-PBE0": 0.38, "HISS": 0.39, "HSE06, relaxed": 0.36}, "barrier_eV": {"r²SCAN": 1.17, "HSE06": 0.99, "DD-PBE0": 0.99, "HISS": 0.89, "HSE06, relaxed": 1.0}, "barrier's_range_across_methods": {"eV": 0.28, "percent_of_their_mean": 28}, "zero-point_change_eV": 0.04, "rates": {"100 °C": {"prefactor_THz": 1.2, "log10_of_the_rate_per_second": {"r²SCAN": -3.7, "HSE06": -1.3, "DD-PBE0": -1.3, "HISS": 0.1, "HSE06, relaxed": -1.4}, "range_in_decades": 3.8}, "250 °C": {"prefactor_THz": 1.5, "log10_of_the_rate_per_second": {"r²SCAN": 0.9, "HSE06": 2.7, "DD-PBE0": 2.6, "HISS": 3.6, "HSE06, relaxed": 2.5}, "range_in_decades": 2.7}, "400 °C": {"prefactor_THz": 1.6, "log10_of_the_rate_per_second": {"r²SCAN": 3.5, "HSE06": 4.8, "DD-PBE0": 4.8, "HISS": 5.6, "HSE06, relaxed": 4.7}, "range_in_decades": 2.1}}}], "notes": ["In r²SCAN, HSE06, DD-PBE0, HISS and relaxed HSE06, another charge's lowest form lies under the top of every hop that was found, so it may sooner change its charge in a film that has free electrons. Doing so in place may take more."]}], "note_on_the_runs": "A run of rough relaxations has up to four, with the time of all and the steps of the longest.", "run_times": ["rough r²SCAN relaxations of a search, in our DFT code, 3 runs (170 atoms): 1,231 to 3,918 s each on 8 vCPUs (AMD EPYC 9755, Intel Xeon).", "rough r²SCAN bands, with their saddles and descents, in our DFT code, 8 runs (170 atoms): 524 to 6,468 s each on 8 vCPUs (AMD EPYC, AMD EPYC 9755).", "r²SCAN saddle search and single point, in our DFT code (170 atoms): 425 s on 16 vCPUs (AMD EPYC).", "single points in HSE06, DD-PBE0, HISS, with the search for lower states, in our DFT code, 2 runs (170 atoms): 149 to 191 s each on one H100.", "HSE06 saddle search and single point, in our DFT code (170 atoms): 77 s on one H100.", "r²SCAN relaxation and single point, in our DFT code (170 atoms): 509 s on 16 vCPUs (AMD EPYC).", "HSE06 relaxation and single point, in our DFT code (170 atoms): 71 s on one H100.", "the whole cell's rough r²SCAN force constants, by finite differences, in our DFT code, 2 runs (170 atoms): 324 to 332 s each on one H100."]}